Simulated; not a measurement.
{"material": "F-43m AlAs(110) on I-42d ZnSiAs₂(101)", "family": "junctions of semiconductors and insulators", "design": {"substrate": "ZnSiAs2", "film": "AlAs", "fit": 1}, "method": "One abrupt interface between two stoichiometric slabs in vacuum, at 0 K, with the film strained to the substrate. Indices are on the axes of each space group's standard setting. Each crystal was relaxed beforehand in r²SCAN+rVV10 in VASP. The learned potential PET-MAD ranked its faces and endings, and with D3 chose the arrangement, and but for magnetic metals and some other magnets set the film's thinning and inner displacements and each slab's far face, which DFT holds as they are. r²SCAN+rVV10 in our DFT code (PAW, 480 eV, dipole correction) relaxed up to 6 Å on each side of the interface, and the same atoms of each slab alone, for up to three pairs of endings. The values are those of the pair with the highest work of separation less the cost of its two cuts, which is the potential's less what the bare slabs gain in DFT. Band edges are those of the unstrained bulk crystals in HSE06, plus any spin–orbit shift from r²SCAN in VASP, lined up by the atoms' potentials in each slab's middle, and followed to the interface along any field there.", "check_against_measurements": {"summary": "The valence offsets were compared with published measurements on 103 pairs, whatever face was measured, and the conduction offsets on 40, many of them derived from measured gaps. They were 0.91 and 0.93 eV off (root mean square). Half of the valence offsets were within 0.38 eV, but 19 missed by over 1 eV, and the worst by 3.9 eV. Sorted afterwards, those with a face that is said to be made neutral by a partly filled plane, or with a warning of a field, did no better than predicting no change, and those with a gap of over 6 eV were about 1.2 eV off. The work and the dipole are unchecked. About a fifth of the library was added after this comparison: most of its magnets, ordered alloys and semimetals, every crystal of over 24 atoms, and those with Pr, Nd or a noble gas.", "properties": {"valence offset": {"bar": "missed, with a mean error in a change of 0.92 eV, against a bar of 0.35 and 1.76 for predicting no change", "least_change_taken_as_resolved": "0.95 eV"}, "conduction offset": {"bar": "missed, with a mean error in a change of 0.70 eV, against a bar of 0.35 and 1.42 for predicting no change", "least_change_taken_as_resolved": "0.95 eV"}}}, "known_limit": "Our DFT code often warns that a k-mesh, which is shifted off Γ, lacks the crystal's symmetry. For 107 bulk crystals with that warning, the HSE06 gaps were within 0.1 eV of VASP's. Its effect on the slabs is untested.", "warnings": ["Nothing tests how far the two crystals would react in time, or whether this interface could be grown. Other faces, endings or oxygen contents can give very different values."], "caution": "Some of these results are doubtful; see the notes after them.", "substrate": {"formula": "ZnSiAs2", "space_group": "I-42d", "lattice_lengths_A": [5.592, 5.592, 10.902], "face": "(101)", "cells_in_the_ending": 2, "outer_planes_before_relaxing": "Zn, As at 0.6 Å, Zn at 1.2 Å, As₂ at 1.9 Å", "on_the_relaxed_bare_face": "each element's outermost atom lies at a depth of 0.0 Å for As, 0.5 Å for Zn and 2.0 Å for Si", "hse06_gap_eV": 1.69, "r2scan_rvv10_gap_without_spin_orbit_coupling_eV": 1.37, "spin_orbit_coupling_included": true, "bare_ionisation_energy_eV": 5.19, "bare_electron_affinity_eV": 3.5}, "film": {"formula": "AlAs", "space_group": "F-43m", "lattice_lengths_A": [5.667, 5.667, 5.667], "face": "(110)", "cells_in_the_ending": 1, "outer_planes_before_relaxing": "AlAs, AlAs at 2.0 Å", "on_the_relaxed_bare_face": "each element's outermost atom lies at a depth of 0.0 Å for As and 0.7 Å for Al", "note": "The lattice lengths are the unstrained crystal's, and the bare levels the strained film's.", "hse06_gap_eV": 1.98, "r2scan_rvv10_gap_without_spin_orbit_coupling_eV": 1.76, "spin_orbit_coupling_included": true, "bare_ionisation_energy_eV": 5.75, "bare_electron_affinity_eV": 3.77}, "fit": "3 cells of AlAs(110) on 2 of ZnSiAs₂(101), with [001] along [010], in 68.5 Å² and 134 atoms; the film is strained by +1.9% and −1.3% in the plane and +0.2% along its normal", "values": {"valence_offset_eV": -0.46, "conduction_offset_eV": -0.17, "work_of_separation_J_per_m2": 0.9, "shortest_distance_across_A": 2.33, "interface_dipole_eV": 0.1, "alignment": "staggered (type II), with the lower conduction edge in AlAs and the higher valence edge in ZnSiAs₂"}, "standard_errors": {}, "definitions": {"valence_offset_eV": "The film's valence edge less the substrate's.", "conduction_offset_eV": "The film's conduction edge less the substrate's.", "work_of_separation_J_per_m2": "The energy to part the interface into two relaxed slabs, with the film still strained.", "shortest_distance_across_A": "The shortest distance between an atom of the substrate and one of the film.", "interface_dipole_eV": "How far joining raises the film's levels against the substrate's, from where a common vacuum level puts them."}, "search": ["the learned potential PET-MAD, with D3's dispersion, relaxed 32 placings, and has a work of separation of 0.94 J/m² for this one", "ZnSiAs₂(101) is made neutral by a partly filled outer plane, and ends, before relaxing and in 2 cells of its face, in Zn, As at 0.6 Å, Zn at 1.2 Å, As₂ at 1.9 Å", "AlAs ends, before relaxing and in one cell of its face, in AlAs, AlAs at 2.0 Å"], "other_endings": [], "bonding": "shortest distance across 2.33 Å (As–Zn, the film's atom first); contacts within 1.17 times their covalent radii and 0.7 Å of both atoms' shortest: As–Zn 2.9 per nm² at 2.33–2.40 Å, Al–As 4.4 per nm² at 2.37–2.79 Å, As–Si 1.5 per nm² at 2.53 Å", "structure": {"cell_A": [[5.592, 0.0, 0.0], [0.0, 12.252, 0.0], [0.0, 0.0, 56.0]], "symbols": "Zn As Zn As As Si Si As As Si Si As As Zn Zn As As Zn Zn As As Si Si As As Si Si As As Zn Zn As As Zn Zn As As Si Si As As Si Si As As Zn Zn As As Zn Zn As As Si Si As As Si Si As As Zn Zn As As Zn Zn As As Si Si As As Si Si As As Zn As Zn Al As Al As Al As Al As Al As Al As Al As Al As Al As Al As Al As Al As Al As Al As Al As Al As Al As Al As Al As Al As Al As Al As Al As Al As Al As Al As Al As", "substrate_atoms": 80, "positions_from_the_learned_potential_A": [[0.09, 0.06, 7.32], [1.81, 1.49, 6.81], [0.43, 3.08, 8.04], [4.02, 11.01, 8.3], [1.57, 5.23, 8.21], [2.78, 0.74, 8.82], [0.32, 6.82, 9.34], [1.38, 8.84, 9.26], [4.14, 2.59, 9.5], [5.56, 10.58, 10.09], [2.82, 4.46, 10.07], [1.4, 0.14, 10.68], [4.14, 6.33, 10.71], [0.02, 2.03, 11.36], [2.72, 8.25, 11.29], [4.25, 10.02, 11.97], [1.48, 3.9, 11.95], [2.8, 11.87, 12.59], [5.59, 5.75, 12.59], [4.19, 1.5, 13.27], [1.4, 7.63, 13.27], [2.8, 3.32, 13.83], [5.59, 9.45, 13.83], [1.33, 11.3, 14.45], [4.12, 5.17, 14.45], [5.59, 0.9, 15.07], [2.8, 7.02, 15.07], [1.4, 2.71, 15.63], [4.19, 8.84, 15.63], [5.59, 4.6, 16.32], [2.8, 10.72, 16.32], [4.26, 0.32, 16.94], [1.47, 6.45, 16.94], [2.8, 2.17, 17.56], [5.59, 8.3, 17.56], [4.19, 4.05, 18.25], [1.4, 10.18, 18.25], [2.8, 5.87, 18.8], [5.59, 12.0, 18.8], [1.33, 1.6, 19.43], [4.12, 7.72, 19.43], [5.59, 3.45, 20.05], [2.8, 9.57, 20.05], [1.4, 5.27, 20.61], [4.19, 11.39, 20.61], [5.59, 7.15, 21.29], [2.8, 1.02, 21.29], [4.26, 2.87, 21.91], [1.47, 9.0, 21.91], [2.8, 4.72, 22.54], [5.59, 10.85, 22.54], [4.19, 6.61, 23.22], [1.4, 0.48, 23.22], [2.8, 8.42, 23.78], [5.59, 2.3, 23.78], [1.33, 4.15, 24.4], [4.12, 10.27, 24.4], [5.59, 6.0, 25.02], [2.8, 12.13, 25.02], [1.4, 7.82, 25.58], [4.19, 1.69, 25.58], [0.06, 9.75, 26.2], [2.75, 3.52, 26.31], [4.28, 5.34, 26.9], [1.45, 11.65, 26.86], [2.84, 7.2, 27.41], [5.49, 1.16, 27.67], [4.11, 9.19, 27.96], [1.43, 2.96, 28.36], [2.82, 11.07, 28.66], [0.0, 4.79, 28.82], [1.36, 6.68, 29.22], [4.18, 0.47, 29.73], [0.01, 8.59, 29.64], [2.75, 2.29, 30.26], [1.16, 10.58, 30.21], [4.2, 4.17, 30.72], [2.79, 6.13, 31.1], [4.36, 7.94, 31.43], [2.7, 9.5, 31.64], [0.58, 7.88, 48.52], [1.71, 9.92, 49.19], [2.94, 9.92, 47.07], [4.33, 7.88, 46.95], [0.17, 7.88, 44.95], [1.57, 9.92, 44.99], [2.95, 9.92, 42.96], [4.34, 7.88, 42.96], [0.16, 7.88, 40.96], [1.54, 9.92, 40.95], [2.95, 9.92, 38.95], [4.34, 7.88, 38.95], [0.2, 7.87, 37.01], [1.51, 9.98, 37.03], [3.04, 9.99, 35.15], [4.22, 7.84, 35.17], [0.17, 7.83, 33.35], [1.37, 9.92, 33.49], [0.58, 11.96, 48.52], [1.71, 1.75, 49.19], [2.94, 1.75, 47.07], [4.33, 11.96, 46.95], [0.17, 11.96, 44.95], [1.57, 1.75, 44.99], [2.95, 1.75, 42.96], [4.34, 11.96, 42.96], [0.16, 11.96, 40.96], [1.54, 1.75, 40.95], [2.95, 1.75, 38.95], [4.34, 11.96, 38.95], [0.12, 12.02, 36.86], [1.58, 1.75, 36.83], [2.91, 1.76, 34.72], [4.38, 12.04, 34.68], [0.3, 11.9, 32.55], [1.55, 1.85, 32.45], [0.58, 3.8, 48.52], [1.71, 5.83, 49.19], [2.94, 5.83, 47.07], [4.33, 3.79, 46.95], [0.17, 3.8, 44.95], [1.57, 5.84, 44.99], [2.95, 5.84, 42.96], [4.34, 3.79, 42.96], [0.16, 3.79, 40.96], [1.54, 5.84, 40.95], [2.95, 5.84, 38.95], [4.34, 3.79, 38.95], [0.13, 3.75, 36.91], [1.5, 5.78, 36.99], [2.91, 5.77, 35.02], [4.33, 3.75, 34.83], [0.08, 3.86, 32.77], [1.49, 5.82, 33.07]], "relaxed_positions_A": [[0.09, 0.06, 7.32], [1.81, 1.49, 6.81], [0.43, 3.08, 8.04], [4.02, 11.01, 8.3], [1.57, 5.23, 8.21], [2.78, 0.74, 8.82], [0.32, 6.82, 9.34], [1.38, 8.84, 9.26], [4.14, 2.59, 9.5], [5.56, 10.58, 10.09], [2.82, 4.46, 10.07], [1.4, 0.14, 10.68], [4.14, 6.33, 10.71], [0.02, 2.03, 11.36], [2.72, 8.25, 11.29], [4.25, 10.02, 11.97], [1.48, 3.9, 11.95], [2.8, 11.87, 12.59], [5.59, 5.75, 12.59], [4.19, 1.5, 13.27], [1.4, 7.63, 13.27], [2.8, 3.32, 13.83], [5.59, 9.45, 13.83], [1.33, 11.3, 14.45], [4.12, 5.17, 14.45], [5.59, 0.9, 15.07], [2.8, 7.02, 15.07], [1.4, 2.71, 15.63], [4.19, 8.84, 15.63], [5.59, 4.6, 16.32], [2.8, 10.72, 16.32], [4.26, 0.32, 16.94], [1.47, 6.45, 16.94], [2.8, 2.17, 17.56], [5.59, 8.3, 17.56], [4.19, 4.05, 18.25], [1.4, 10.18, 18.25], [2.8, 5.87, 18.8], [5.59, 12.0, 18.8], [1.33, 1.6, 19.43], [4.12, 7.72, 19.43], [5.59, 3.45, 20.05], [2.8, 9.57, 20.05], [1.4, 5.27, 20.61], [4.19, 11.39, 20.61], [5.59, 7.15, 21.29], [2.8, 1.02, 21.29], [4.26, 2.87, 21.91], [1.47, 9.0, 21.91], [2.8, 4.72, 22.54], [5.59, 10.85, 22.54], [4.19, 6.61, 23.22], [1.4, 0.48, 23.22], [2.8, 8.42, 23.78], [5.59, 2.3, 23.78], [1.33, 4.15, 24.4], [4.12, 10.27, 24.4], [5.59, 6.0, 25.02], [2.8, 12.13, 25.02], [1.4, 7.82, 25.58], [4.19, 1.69, 25.58], [0.06, 9.76, 26.21], [2.75, 3.52, 26.31], [4.28, 5.33, 26.9], [1.46, 11.66, 26.86], [2.84, 7.2, 27.41], [5.49, 1.16, 27.69], [4.1, 9.19, 27.97], [1.43, 2.97, 28.37], [2.83, 11.07, 28.67], [0.01, 4.79, 28.81], [1.34, 6.69, 29.23], [4.17, 0.46, 29.76], [-0.01, 8.59, 29.65], [2.76, 2.3, 30.27], [1.16, 10.57, 30.2], [4.2, 4.18, 30.72], [2.79, 6.14, 31.1], [4.36, 7.96, 31.45], [2.72, 9.54, 31.66], [0.58, 7.88, 48.55], [1.71, 9.92, 49.22], [2.93, 9.92, 47.09], [4.32, 7.87, 46.98], [0.16, 7.88, 44.97], [1.56, 9.92, 45.01], [2.94, 9.92, 42.99], [4.33, 7.88, 42.99], [0.15, 7.88, 40.98], [1.53, 9.92, 40.98], [2.94, 9.92, 38.97], [4.33, 7.88, 38.97], [0.19, 7.87, 37.03], [1.5, 9.98, 37.06], [3.04, 10.0, 35.17], [4.21, 7.84, 35.19], [0.17, 7.83, 33.36], [1.36, 9.92, 33.52], [0.58, 11.96, 48.55], [1.71, 1.75, 49.22], [2.93, 1.75, 47.09], [4.32, 11.96, 46.98], [0.16, 11.96, 44.97], [1.56, 1.75, 45.01], [2.94, 1.75, 42.99], [4.33, 11.96, 42.99], [0.15, 11.96, 40.98], [1.53, 1.75, 40.98], [2.94, 1.75, 38.97], [4.33, 11.96, 38.97], [0.11, 12.02, 36.87], [1.57, 1.75, 36.85], [2.9, 1.75, 34.73], [4.39, 12.04, 34.68], [0.31, 11.88, 32.51], [1.55, 1.84, 32.45], [0.58, 3.79, 48.55], [1.71, 5.83, 49.22], [2.93, 5.83, 47.09], [4.32, 3.79, 46.98], [0.16, 3.79, 44.97], [1.56, 5.84, 45.01], [2.94, 5.83, 42.99], [4.33, 3.79, 42.99], [0.15, 3.79, 40.98], [1.53, 5.83, 40.98], [2.94, 5.83, 38.97], [4.33, 3.79, 38.97], [0.12, 3.74, 36.92], [1.5, 5.78, 37.01], [2.91, 5.76, 35.03], [4.33, 3.74, 34.84], [0.08, 3.86, 32.77], [1.49, 5.82, 33.09]], "largest_force_eV_per_A": 0.032}, "notes_on_the_results": {"warnings": ["ZnSiAs₂'s bare levels, and so the dipole, are those of its partly filled plane, and may be far from a real surface's. So may the line-up, where the crystals hardly bond."]}, "run_times": ["structure search with the learned potential PET-MAD and D3 (134 atoms): 243 s on 16 vCPUs (AMD EPYC).", "r²SCAN+rVV10 potentials and edges of a bulk crystal in our DFT code, 2 runs (2 to 8 atoms): 4 to 8 s each on 16 vCPUs (AMD EPYC).", "HSE06 band edges of a bulk crystal in our DFT code, 2 runs (2 to 8 atoms): 6 to 18 s each on 16 vCPUs (AMD EPYC, Intel Xeon).", "r²SCAN+rVV10 relaxation of a slab in our DFT code, 3 runs (54 to 134 atoms): 28 to 238 s each on 16 vCPUs (AMD EPYC).", "r²SCAN+rVV10 single point of a slab in our DFT code, 3 runs (54 to 134 atoms): 30 to 202 s each on 16 vCPUs (AMD EPYC, Intel Xeon)."]}